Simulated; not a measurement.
{"material": "Imma MgB₇(010) on Cmc2₁ BaZnF₄(010)", "family": "junctions of semiconductors and insulators", "design": {"substrate": "BaZnF4", "film": "MgB7", "fit": 1}, "method": "One abrupt interface between two stoichiometric slabs in vacuum, at 0 K, with the film strained to the substrate. Indices are on the axes of each space group's standard setting. Each crystal was relaxed beforehand in r²SCAN+rVV10 in VASP. The learned potential PET-MAD ranked its faces and endings, and with D3 chose the arrangement, and but for magnetic metals and some other magnets set the film's thinning and inner displacements and each slab's far face, which DFT holds as they are. r²SCAN+rVV10 in our DFT code (PAW, 480 eV, dipole correction) relaxed up to 6 Å on each side of the interface, and the same atoms of each slab alone, for up to three pairs of endings. The values are those of the pair with the highest work of separation less the cost of its two cuts, which is the potential's less what the bare slabs gain in DFT. Band edges are those of the unstrained bulk crystals in HSE06, plus any spin–orbit shift from r²SCAN in VASP, lined up by the atoms' potentials in each slab's middle, and followed to the interface along any field there.", "check_against_measurements": {"summary": "The valence offsets were compared with published measurements on 103 pairs, whatever face was measured, and the conduction offsets on 40, many of them derived from measured gaps. They were 0.91 and 0.93 eV off (root mean square). Half of the valence offsets were within 0.38 eV, but 19 missed by over 1 eV, and the worst by 3.9 eV. Sorted afterwards, those with a face that is said to be made neutral by a partly filled plane, or with a warning of a field, did no better than predicting no change, and those with a gap of over 6 eV were about 1.2 eV off. The work and the dipole are unchecked. About a fifth of the library was added after this comparison: most of its magnets, ordered alloys and semimetals, every crystal of over 24 atoms, and those with Pr, Nd or a noble gas.", "properties": {"valence offset": {"bar": "missed, with a mean error in a change of 0.92 eV, against a bar of 0.35 and 1.76 for predicting no change", "least_change_taken_as_resolved": "0.95 eV"}, "conduction offset": {"bar": "missed, with a mean error in a change of 0.70 eV, against a bar of 0.35 and 1.42 for predicting no change", "least_change_taken_as_resolved": "0.95 eV"}}}, "known_limit": "Our DFT code often warns that a k-mesh, which is shifted off Γ, lacks the crystal's symmetry. For 107 bulk crystals with that warning, the HSE06 gaps were within 0.1 eV of VASP's. Its effect on the slabs is untested.", "warnings": ["Only those faces of MgB₇ that have small cells were tried, so it may have one of lower energy.", "Nothing tests how far the two crystals would react in time, or whether this interface could be grown. Other faces, endings or oxygen contents can give very different values."], "caution": "Some of these results are doubtful; see the notes after them.", "substrate": {"formula": "BaZnF4", "space_group": "Cmc2_1", "lattice_lengths_A": [4.213, 14.326, 5.765], "face": "(010)", "cells_in_the_ending": 1, "outer_planes_before_relaxing": "F, F at 0.4 Å, Ba at 0.8 Å, ZnF at 1.7 Å", "on_the_relaxed_bare_face": "each element's outermost atom lies at a depth of 0.0 Å for F, 0.9 Å for Ba and 1.4 Å for Zn", "hse06_gap_eV": 7.17, "r2scan_rvv10_gap_without_spin_orbit_coupling_eV": 5.39, "spin_orbit_coupling_included": true, "bare_ionisation_energy_eV": 9.12, "bare_electron_affinity_eV": 1.95}, "film": {"formula": "MgB7", "space_group": "Imma", "lattice_lengths_A": [5.954, 10.416, 8.092], "face": "(010)", "cells_in_the_ending": 1, "outer_planes_before_relaxing": "Mg₂, B₄ at 1.0 Å, B₁₀ at 1.8 Å (the cut goes through a plane of Mg₄, and leaves it partly filled, with Mg₂)", "on_the_relaxed_bare_face": "each element's outermost atom lies at a depth of 0.0 Å for Mg and 1.4 Å for B", "note": "The lattice lengths are the unstrained crystal's, and the bare levels the strained film's.", "hse06_gap_eV": 2.15, "r2scan_rvv10_gap_without_spin_orbit_coupling_eV": 1.67, "spin_orbit_coupling_included": false, "bare_ionisation_energy_eV": 4.81, "bare_electron_affinity_eV": 2.66}, "fit": "1 cell of MgB₇(010) on 2 of BaZnF₄(010), with [100] along [001], in 48.6 Å² and 200 atoms; the film is strained by +4.1% and −3.2% in the plane and −0.2% along its normal", "values": {"valence_offset_eV": 5.43, "conduction_offset_eV": 0.42, "work_of_separation_J_per_m2": 1.24, "shortest_distance_across_A": 1.94, "interface_dipole_eV": 1.12, "alignment": "staggered (type II), with the lower conduction edge in BaZnF₄ and the higher valence edge in MgB₇"}, "standard_errors": {}, "definitions": {"valence_offset_eV": "The film's valence edge less the substrate's.", "conduction_offset_eV": "The film's conduction edge less the substrate's.", "work_of_separation_J_per_m2": "The energy to part the interface into two relaxed slabs, with the film still strained.", "shortest_distance_across_A": "The shortest distance between an atom of the substrate and one of the film.", "interface_dipole_eV": "How far joining raises the film's levels against the substrate's, from where a common vacuum level puts them."}, "search": ["the learned potential PET-MAD, with D3's dispersion, relaxed 32 placings, and has a work of separation of 1.57 J/m² for this one", "BaZnF₄ ends, before relaxing and in one cell of its face, in F, F at 0.4 Å, Ba at 0.8 Å, ZnF at 1.7 Å", "MgB₇ ends, before relaxing and in one cell of its face, in Mg₂, B₄ at 1.0 Å, B₁₀ at 1.8 Å (the cut goes through a plane of Mg₄, and leaves it partly filled, with Mg₂)"], "other_endings": [], "bonding": "shortest distance across 1.94 Å (Mg–F, the film's atom first); contacts within 1.17 times their covalent radii and 0.7 Å of both atoms' shortest: Mg–F 8.2 per nm² at 1.94–2.02 Å, B–Ba 8.2 per nm² at 2.90–3.48 Å", "structure": {"cell_A": [[0.0, 5.765, 0.0], [-8.426, 0.0, 0.0], [0.0, 0.0, 56.0]], "symbols": "F F Ba Zn F F F F Zn Ba F F F F Ba Zn F F F F Zn Ba F F F F Ba Zn F F F F Zn Ba F F F F Ba Zn F F F F Zn Ba F F F F Ba Zn F F F F Zn Ba F F F F Ba Zn F F F F Zn Ba F F Mg Mg B B B B B B B B B B B B B B B B B B B B B B B B B B B B Mg Mg Mg Mg B B B B B B B B B B B B B B B B B B B B B B B B B B B B Mg Mg Mg Mg B B B B B B B B B B B B B B B B B B B B B B B B B B B B Mg Mg Mg Mg B B B B B B B B B B B B B B B B B B B B B B B B B B B B Mg Mg", "substrate_atoms": 72, "positions_from_the_learned_potential_A": [[-2.11, 4.34, 6.88], [-2.11, 1.53, 7.3], [-0.0, 2.94, 7.82], [-2.11, 5.64, 8.32], [-8.42, 5.59, 8.57], [-2.11, 3.82, 9.4], [-2.11, 0.86, 10.06], [-8.42, 2.65, 10.8], [-2.11, 2.68, 11.0], [-0.0, 5.75, 11.78], [-2.11, 4.24, 12.17], [-2.11, 1.48, 12.57], [-4.21, 4.36, 14.0], [-0.0, 1.35, 14.4], [-2.11, 2.87, 14.79], [-0.0, 5.56, 15.59], [-2.11, 5.52, 15.76], [-0.0, 3.7, 16.47], [-4.21, 0.81, 17.27], [-2.11, 2.64, 17.98], [-4.21, 2.67, 18.15], [-2.11, 5.75, 18.94], [-0.0, 4.24, 19.33], [-0.0, 1.48, 19.74], [-2.11, 4.36, 21.16], [-2.11, 1.35, 21.57], [-0.0, 2.91, 21.8], [-2.06, 5.56, 22.73], [-0.0, 5.56, 22.83], [-2.05, 3.69, 23.67], [-2.06, 0.64, 24.55], [-4.21, 2.68, 25.09], [-2.1, 2.53, 25.18], [-4.21, 5.45, 25.96], [-1.97, 4.06, 26.59], [-2.41, 1.54, 26.94], [-6.32, 4.34, 6.88], [-6.32, 1.53, 7.3], [-4.22, 2.94, 7.82], [-6.32, 5.64, 8.32], [-4.21, 5.59, 8.57], [-6.32, 3.82, 9.4], [-6.32, 0.86, 10.06], [-4.21, 2.65, 10.8], [-6.32, 2.68, 11.0], [-4.21, 5.75, 11.78], [-6.32, 4.24, 12.17], [-6.32, 1.48, 12.57], [-8.43, 4.36, 14.0], [-4.21, 1.35, 14.4], [-6.32, 2.87, 14.79], [-4.21, 5.56, 15.59], [-6.32, 5.52, 15.76], [-4.21, 3.7, 16.47], [-8.43, 0.81, 17.27], [-6.32, 2.64, 17.98], [-8.43, 2.67, 18.15], [-6.32, 5.75, 18.94], [-4.21, 4.24, 19.33], [-4.21, 1.48, 19.74], [-6.32, 4.36, 21.16], [-6.32, 1.35, 21.57], [-4.21, 2.92, 21.81], [-6.37, 5.56, 22.73], [-4.21, 5.5, 23.0], [-6.38, 3.7, 23.67], [-6.37, 0.65, 24.55], [-0.01, 2.4, 25.3], [-6.34, 2.53, 25.18], [-8.41, 0.09, 26.6], [-6.5, 3.98, 26.6], [-5.9, 1.46, 26.94], [-1.79, 0.39, 49.12], [-7.4, 4.58, 48.5], [-8.3, 1.64, 48.15], [-4.48, 4.56, 48.07], [-3.16, 1.69, 47.67], [-1.13, 4.53, 47.77], [-1.46, 1.7, 47.31], [-2.84, 4.56, 47.4], [-0.43, 0.23, 47.2], [-3.88, 3.13, 47.29], [-0.42, 3.1, 47.26], [-3.88, 0.23, 47.31], [-7.13, 0.77, 47.09], [-5.63, 3.62, 47.1], [-7.12, 2.58, 47.11], [-5.63, 5.5, 47.1], [-1.4, 2.61, 45.75], [-2.92, 5.49, 45.79], [-1.41, 0.77, 45.73], [-2.91, 3.65, 45.79], [-8.09, 3.12, 45.62], [-4.65, 0.25, 45.64], [-8.09, 0.25, 45.59], [-4.64, 3.12, 45.64], [-7.02, 1.68, 45.58], [-5.71, 4.56, 45.59], [-5.25, 1.68, 44.96], [-7.47, 4.56, 44.93], [-0.23, 1.69, 44.7], [-4.08, 4.57, 44.74], [-6.36, 3.12, 43.86], [-6.35, 0.24, 43.86], [-3.19, 1.68, 43.85], [-1.1, 4.58, 43.86], [-4.08, 4.55, 43.0], [-0.21, 1.69, 43.0], [-7.46, 4.56, 42.74], [-5.25, 1.69, 42.73], [-5.71, 4.56, 42.11], [-7.0, 1.68, 42.11], [-4.63, 3.13, 42.07], [-8.07, 0.25, 42.08], [-4.64, 0.24, 42.08], [-8.09, 3.12, 42.07], [-2.9, 3.65, 41.95], [-1.39, 0.77, 41.95], [-2.9, 5.48, 41.96], [-1.39, 2.6, 41.95], [-5.6, 5.48, 40.58], [-7.11, 2.6, 40.57], [-5.6, 3.65, 40.58], [-7.11, 0.76, 40.58], [-3.88, 0.24, 40.46], [-0.42, 3.12, 40.45], [-3.86, 3.13, 40.45], [-0.41, 0.24, 40.46], [-2.79, 4.56, 40.42], [-1.5, 1.68, 40.42], [-1.04, 4.57, 39.8], [-3.25, 1.68, 39.79], [-4.42, 4.58, 39.53], [-8.29, 1.67, 39.53], [-2.14, 0.24, 38.67], [-2.14, 3.12, 38.67], [-7.4, 4.56, 38.66], [-5.31, 1.7, 38.67], [-8.29, 1.67, 37.8], [-4.42, 4.58, 37.8], [-3.25, 1.68, 37.54], [-1.04, 4.57, 37.54], [-1.5, 1.68, 36.91], [-2.79, 4.56, 36.91], [-0.41, 0.25, 36.87], [-3.86, 3.13, 36.88], [-0.42, 3.12, 36.88], [-3.88, 0.24, 36.87], [-7.11, 0.76, 36.76], [-5.6, 3.65, 36.76], [-7.12, 2.59, 36.76], [-5.6, 5.48, 36.75], [-1.39, 2.6, 35.38], [-2.9, 5.48, 35.38], [-1.39, 0.77, 35.38], [-2.9, 3.65, 35.38], [-8.09, 3.12, 35.26], [-4.64, 0.23, 35.26], [-8.08, 0.25, 35.26], [-4.62, 3.13, 35.27], [-7.0, 1.68, 35.22], [-5.71, 4.56, 35.22], [-5.25, 1.69, 34.6], [-7.46, 4.56, 34.6], [-0.21, 1.69, 34.34], [-4.08, 4.55, 34.34], [-6.36, 3.12, 33.47], [-6.35, 0.24, 33.47], [-3.19, 1.68, 33.46], [-1.1, 4.58, 33.47], [-4.07, 4.56, 32.61], [-0.22, 1.68, 32.62], [-7.46, 4.57, 32.4], [-5.25, 1.68, 32.38], [-5.72, 4.58, 31.74], [-7.01, 1.68, 31.75], [-4.64, 3.12, 31.71], [-8.07, 0.24, 31.69], [-4.64, 0.24, 31.68], [-8.08, 3.13, 31.73], [-2.91, 3.64, 31.56], [-1.38, 0.75, 31.55], [-2.91, 5.47, 31.54], [-1.39, 2.6, 31.59], [-5.62, 5.5, 30.2], [-7.14, 2.6, 30.27], [-5.61, 3.67, 30.27], [-7.11, 0.76, 30.21], [-3.9, 0.2, 30.03], [-0.42, 3.13, 30.11], [-3.89, 3.13, 30.07], [-0.4, 0.28, 30.04], [-2.85, 4.56, 29.96], [-1.45, 1.67, 30.03], [-1.13, 4.6, 29.69], [-3.18, 1.64, 29.71], [-4.46, 4.52, 29.15], [-8.28, 1.75, 29.16], [-2.0, 2.98, 28.22], [-6.12, 2.86, 28.22]], "relaxed_positions_A": [[-2.11, 4.34, 6.88], [-2.11, 1.53, 7.3], [-0.0, 2.94, 7.82], [-2.11, 5.64, 8.32], [-8.42, 5.59, 8.57], [-2.11, 3.82, 9.4], [-2.11, 0.86, 10.06], [-8.42, 2.65, 10.8], [-2.11, 2.68, 11.0], [0.0, 5.75, 11.78], [-2.11, 4.24, 12.17], [-2.11, 1.48, 12.57], [-4.21, 4.36, 14.0], [0.0, 1.35, 14.4], [-2.11, 2.87, 14.79], [0.0, 5.56, 15.59], [-2.11, 5.52, 15.76], [0.0, 3.7, 16.47], [-4.21, 0.81, 17.27], [-2.11, 2.64, 17.98], [-4.21, 2.67, 18.15], [-2.11, 5.75, 18.94], [0.0, 4.24, 19.33], [0.0, 1.48, 19.74], [-2.11, 4.36, 21.16], [-2.11, 1.35, 21.57], [-0.0, 2.88, 21.91], [-2.07, 5.56, 22.76], [-0.0, 5.55, 22.74], [-2.05, 3.68, 23.63], [-2.09, 0.67, 24.53], [-4.2, 2.73, 25.01], [-2.09, 2.56, 25.21], [-4.21, 5.49, 26.05], [-1.95, 4.1, 26.59], [-2.42, 1.58, 26.94], [-6.32, 4.34, 6.88], [-6.32, 1.53, 7.3], [-4.22, 2.94, 7.82], [-6.32, 5.64, 8.32], [-4.21, 5.59, 8.57], [-6.32, 3.82, 9.4], [-6.32, 0.86, 10.06], [-4.21, 2.65, 10.8], [-6.32, 2.68, 11.0], [-4.21, 5.75, 11.78], [-6.32, 4.24, 12.17], [-6.32, 1.48, 12.57], [-8.43, 4.36, 14.0], [-4.21, 1.35, 14.4], [-6.32, 2.87, 14.79], [-4.21, 5.56, 15.59], [-6.32, 5.52, 15.76], [-4.21, 3.7, 16.47], [-8.43, 0.81, 17.27], [-6.32, 2.64, 17.98], [-8.43, 2.67, 18.15], [-6.32, 5.75, 18.94], [-4.21, 4.24, 19.33], [-4.21, 1.48, 19.74], [-6.32, 4.36, 21.16], [-6.32, 1.35, 21.57], [-4.21, 2.89, 21.93], [-6.36, 5.56, 22.75], [-4.21, 5.51, 22.92], [-6.37, 3.66, 23.61], [-6.35, 0.66, 24.52], [-0.01, 2.37, 25.14], [-6.35, 2.55, 25.19], [-8.42, 0.16, 26.73], [-6.54, 4.05, 26.51], [-5.92, 1.52, 26.9], [-1.78, 0.38, 49.16], [-7.39, 4.56, 48.54], [-8.29, 1.63, 48.18], [-4.47, 4.54, 48.11], [-3.14, 1.68, 47.7], [-1.12, 4.52, 47.81], [-1.45, 1.69, 47.35], [-2.83, 4.54, 47.43], [-0.42, 0.22, 47.23], [-3.87, 3.11, 47.32], [-0.41, 3.09, 47.29], [-3.87, 0.22, 47.35], [-7.12, 0.76, 47.12], [-5.62, 3.6, 47.13], [-7.11, 2.57, 47.15], [-5.62, 5.49, 47.13], [-1.39, 2.59, 45.79], [-2.9, 5.47, 45.82], [-1.39, 0.75, 45.76], [-2.9, 3.64, 45.82], [-8.08, 3.1, 45.65], [-4.63, 0.23, 45.68], [-8.08, 0.23, 45.62], [-4.63, 3.11, 45.68], [-7.01, 1.67, 45.61], [-5.7, 4.55, 45.62], [-5.24, 1.67, 44.99], [-7.46, 4.55, 44.97], [-0.22, 1.68, 44.74], [-4.07, 4.55, 44.77], [-6.35, 3.11, 43.9], [-6.34, 0.23, 43.9], [-3.18, 1.66, 43.89], [-1.08, 4.57, 43.9], [-4.07, 4.54, 43.03], [-0.2, 1.68, 43.03], [-7.45, 4.54, 42.77], [-5.24, 1.68, 42.76], [-5.7, 4.55, 42.14], [-6.99, 1.67, 42.14], [-4.61, 3.11, 42.1], [-8.06, 0.24, 42.11], [-4.63, 0.22, 42.11], [-8.08, 3.11, 42.1], [-2.89, 3.63, 41.98], [-1.37, 0.76, 41.99], [-2.89, 5.46, 41.99], [-1.37, 2.59, 41.98], [-5.59, 5.47, 40.61], [-7.1, 2.58, 40.61], [-5.59, 3.64, 40.61], [-7.1, 0.75, 40.61], [-3.86, 0.23, 40.49], [-0.41, 3.1, 40.49], [-3.85, 3.12, 40.49], [-0.4, 0.23, 40.49], [-2.78, 4.55, 40.45], [-1.49, 1.67, 40.45], [-1.03, 4.56, 39.83], [-3.24, 1.66, 39.83], [-4.41, 4.56, 39.56], [-8.28, 1.66, 39.57], [-2.13, 0.23, 38.7], [-2.13, 3.11, 38.7], [-7.39, 4.55, 38.69], [-5.3, 1.68, 38.7], [-8.28, 1.66, 37.84], [-4.41, 4.56, 37.83], [-3.24, 1.66, 37.57], [-1.03, 4.56, 37.57], [-1.49, 1.67, 36.95], [-2.78, 4.55, 36.95], [-0.4, 0.23, 36.91], [-3.85, 3.12, 36.91], [-0.41, 3.1, 36.91], [-3.86, 0.23, 36.91], [-7.1, 0.75, 36.79], [-5.59, 3.64, 36.79], [-7.1, 2.58, 36.79], [-5.59, 5.47, 36.79], [-1.38, 2.59, 35.42], [-2.89, 5.46, 35.41], [-1.38, 0.76, 35.41], [-2.89, 3.63, 35.42], [-8.08, 3.11, 35.3], [-4.63, 0.22, 35.29], [-8.06, 0.23, 35.29], [-4.61, 3.11, 35.3], [-6.99, 1.67, 35.26], [-5.7, 4.55, 35.26], [-5.24, 1.68, 34.64], [-7.45, 4.55, 34.63], [-0.2, 1.68, 34.37], [-4.07, 4.54, 34.37], [-6.35, 3.11, 33.51], [-6.34, 0.23, 33.5], [-3.18, 1.66, 33.5], [-1.08, 4.57, 33.5], [-4.04, 4.54, 32.62], [-0.23, 1.67, 32.62], [-7.45, 4.56, 32.39], [-5.25, 1.66, 32.38], [-5.69, 4.56, 31.76], [-7.01, 1.67, 31.76], [-4.64, 3.1, 31.72], [-8.06, 0.23, 31.68], [-4.64, 0.23, 31.68], [-8.07, 3.12, 31.73], [-2.91, 3.62, 31.54], [-1.37, 0.74, 31.51], [-2.9, 5.46, 31.5], [-1.38, 2.59, 31.56], [-5.62, 5.48, 30.22], [-7.11, 2.6, 30.29], [-5.6, 3.65, 30.28], [-7.08, 0.75, 30.22], [-3.9, 0.19, 30.03], [-0.41, 3.13, 30.12], [-3.89, 3.11, 30.08], [-0.37, 0.28, 30.02], [-2.87, 4.55, 29.95], [-1.42, 1.67, 29.99], [-1.14, 4.59, 29.73], [-3.15, 1.63, 29.75], [-4.48, 4.5, 29.1], [-8.24, 1.77, 29.14], [-2.15, 3.05, 28.26], [-6.17, 2.96, 28.18]], "largest_force_eV_per_A": 0.059}, "notes_on_the_results": {"warnings": ["Alone, the slab of MgB₇ has states deep in its gap, as a face that isn't fully reconstructed does. Its bare levels, the dipole and the work may therefore be far from a real surface's, and so may the line-up where the crystals hardly bond.", "The joined cell has next to no gap in r²SCAN, so the offsets depend on how the states there are filled.", "The joined cell has rearranged, moving an atom of Mg in MgB₇ by 1.6 Å, and another search could end elsewhere."]}, "run_times": ["structure search with the learned potential PET-MAD and D3 (200 atoms): 908 s on 16 vCPUs (AMD EPYC).", "r²SCAN+rVV10 potentials and edges of a bulk crystal in our DFT code, 2 runs (12 to 32 atoms): 6 to 11 s each on 16 vCPUs (AMD EPYC, Intel Xeon).", "HSE06 band edges of a bulk crystal in our DFT code, 2 runs (12 to 32 atoms): 22 to 31 s each on 16 vCPUs (Intel Xeon).", "r²SCAN+rVV10 relaxation of a slab in our DFT code, 3 runs (72 to 200 atoms): 65 to 750 s each on 16 vCPUs (AMD EPYC, Intel Xeon).", "r²SCAN+rVV10 single point of a slab in our DFT code, 3 runs (72 to 200 atoms): 49 to 820 s each on 16 vCPUs (AMD EPYC, Intel Xeon)."]}